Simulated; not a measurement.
{"reaction": "MoCl5 + Si(NH2)4 → Mo(NHSi(NH2)3)Cl4 + HCl", "site": "Si(NH2)4 stands for an amino group. The surface is silicon nitride.", "what": "Exchange. It breaks Mo–Cl and H–N, and makes Mo–N and H–Cl.", "about": "In area-selective deposition, unwanted growth often starts at a few sites or flaws of the surface that should stay bare. This is one first reaction at such a site, of a precursor, a fragment of one, an inhibitor, a co-reactant or a by-product. The second reactant is a small molecule that stands for one site of a surface, and its other groups only cap the bonds that would go on into the solid. It's free in the gas, so it lacks the solid's stiffness, crowding and neighbouring sites, and a cap that bends round and binds can set a value or a trend. Each molecule is taken as a monomer, though some dimerise, as many of Al's do. The entropies and rates are those of two free molecules, so they don't give a chance of sticking to a surface. The reaction was listed by rule, so the same pair may react faster in another way, and its molecules may never have been made. A complex may be held by a cap, and needn't be the lowest. Formulas show which atoms were joined at the start, and no multiple bonds.", "method": {"program": "PySCF 2.15.1, in Gaussian basis sets with density fitting. Elements beyond Kr have scalar-relativistic core potentials, and lighter ones no relativity.", "search": "The learned potential OrbMol-v2 searched each molecule's shapes, conformers and spins. It sought the path from random guesses with the bonds half made, and by drawing the free molecules together, and followed each saddle down on both sides. Isomers of one complex are taken to interconvert freely.", "structures": "The lowest few forms of each molecule and the lowest path's saddles were relaxed in ωB97X-D3(BJ), in def2-TZVP with def2-SVP on C and H. So were that path's intermediates, and the reactants' complex and the deepest one where the potential binds them by over 34 kJ/mol, in one whole spin. That functional also gave the harmonic vibrations (by finite differences), the dipoles, the Mayer bond orders and the Hirshfeld charges, whose free atoms are spherical, spin-restricted Hartree–Fock ones. A structure that is marked as repeated is ωB97X-V's instead, as are its vibrations.", "energies": "Single points on those structures in def2-TZVPD, with no counterpoise correction. ωB97M-V is the main method, and each molecule has the spin that is lowest in it. Open shells are unrestricted, and so is a singlet saddle, pair's complex or molecule with a partly filled d shell, where ωB97X-D3(BJ) finds that lower. Those states were tested for stability only in that functional, from which the others start. The d⁰ molecules of Cr, Ru and Os were tested too, unless a doubt says otherwise, but are taken as open shells only where all four functionals prefer that by 8 kJ/mol or more, since exact exchange favours it. Other singlet molecules are restricted and untested. r²SCAN has no exact exchange, and usually puts barriers too low. Spin–orbit coupling is left out, but for the levels of free O, OH and halogen atoms, which are from separate first-order PBE0 runs in our DFT code.", "thermal_terms": "Ideal gases at 1 bar, of rigid rotors with unscaled harmonic vibrations, each in one conformer. The entropy of modes under about 100 cm⁻¹ is damped by Grimme's formula. All the methods share these terms.", "rates": "Transition-state theory from the free reactants over each saddle, with Eckart's tunnelling. That is in series with their meeting, as hard spheres 5 Å across, and with the products' parting, by detailed balance with such a meeting (or for a single product, with its falling apart at kT/h). They're forward rates, in the limit of high pressure, with any complex in a steady state. An error of 10 kJ/mol changes one eightfold at 300 °C. The shared entropies' error can be tenfold too, and isn't in the spread."}, "known_errors": ["Against measurements on small molecules, ωB97M-V missed three of our five marks. Its reaction enthalpies are off by 7 kJ/mol on average (8%) in 27 cases with no transition metal, which passed, and by 20 (24%) in 14 with one, which missed. Its 16 rates of abstraction are off threefold on average, which passed. Its 12 other rates are off twentyfold, and their changes between like cases by 106%, which missed. The worst are its only two of transition metals: Ti(NMe2)4 with NH3 is ten million times too slow, for no known reason, and Fe(CO)4 with H2, which changes spin, 20,000 times too fast. Its 20 activation energies are off by 7 kJ/mol (42%), which missed. In that order CCSD(T), which lacks that Ti case, is off by 6%, 16%, elevenfold, eightfold and 21%. Four more cases have no calculated rate. Nearly all the rates are of silanes and germanes, and none is of Mo, W, Ru, Rh or Ir, nor of an exchange between centres, a silylation, an addition to an oxo or a transfer of O.", "In 47 random cases with a rate, most of them small, a separate search from other random starts gave one over ten times higher in 1 (2%), by 300,000 times, and over ten times lower in 2.", "DFT refines only the potential's lowest saddle for a stage, unless that fails. ", "No site's model was checked against a measurement on a surface. So a small difference between two sites may be chance."], "molecules": {"MoCl5": {"spin": "doublet", "reacting_bonds": ["Mo–Cl 2.28 Å, order 1.13"], "charges_e": ["Mo +0.65"], "dipole_D": 1.23, "symmetry_number": 2}, "Si(NH2)4": {"spin": "singlet", "reacting_bonds": ["H–N 1.01 Å, order 0.95"], "dipole_D": 0.01, "symmetry_number": 4}, "Mo(NHSi(NH2)3)Cl4": {"repeated": "So it was repeated in ωB97X-V, which gave any structure and vibrations here. ", "spin": "doublet", "reacting_bonds": ["Mo–N 1.90 Å, order 1.21"], "charges_e": ["Mo +0.69"], "dipole_D": 8.55, "symmetry_number": 1}, "HCl": {"spin": "singlet", "reacting_bonds": ["H–Cl 1.28 Å, order 0.99"], "dipole_D": 1.26, "symmetry_number": 1}}, "reaction_enthalpy_at_298_K_kJ_mol": {"ωB97M-V": -76.5, "PW6B95-D3(BJ)": -64.7, "PBE0-D3(BJ)": -64.7, "r²SCAN-D4": -59.8, "range": "16.7 kJ/mol, 25% of their mean size", "signs": "agree"}, "of_which_zero_point_kJ_mol": -8.0, "reaction_entropy_at_298_K_J_mol_K": -32.2, "ωB97M-V_reaction_free_energy_at_1_bar_kJ_mol": {"100 °C": -63.9, "200 °C": -60.0, "300 °C": -56.0, "400 °C": -52.0}, "paths": [{"whole_spin": "doublet", "tries": 224, "path": "The lowest found. A lower one may exist.", "stages": [{"repeated": "So it was repeated in ωB97X-V, which gave any structure and vibrations here. ", "saddle_between": "the reactants' complex and the products' complex, by descents on the potential, whose saddle is like this one", "imaginary_mode_cm-1": "136i", "enthalpy_over_the_free_reactants_at_298_K_kJ_mol": {"ωB97M-V": -18.2, "PW6B95-D3(BJ)": -19.1, "PBE0-D3(BJ)": -25.5, "r²SCAN-D4": -24.5, "range": "7.3 kJ/mol, 33% of their mean size", "signs": "agree"}, "of_which_zero_point_kJ_mol": 2.7, "entropy_at_298_K_J_mol_K": -196.2, "parting": ["Mo–Cl 3.42 Å, order 0.27", "H–N 1.11 Å, order 0.63"], "forming": ["Mo–N 2.13 Å, order 0.74", "H–Cl 1.76 Å, order 0.41"], "other_bonds_between_the_two": ["Mo–N 2.34 Å, order 0.48"], "charge_on_the_first_reactants_atoms_e": -0.38, "spin_on_them": 0.99, "structure_Å": "Mo 0.00 0.00 0.00; Cl 2.75 -0.01 2.04; Cl 1.29 -1.61 -0.72; Cl -0.59 -0.62 2.11; Cl 0.15 1.36 -1.91; Cl -1.90 -0.92 -0.90; N -0.51 2.76 3.00; H -1.13 3.35 3.53; H -0.02 2.08 3.56; Si -0.48 2.71 1.32; N -0.65 4.25 0.65; H -0.20 5.06 1.05; H -0.90 4.40 -0.32; N 0.91 1.74 0.83; H 1.48 2.18 0.11; H 1.63 1.25 1.53; N -1.61 1.61 0.50; H -2.03 1.93 -0.37; H -2.34 1.19 1.07"}], "lowest_complexes_found": [{"what": "the reactants' complex", "enthalpy_over_the_free_reactants_at_298_K_kJ_mol": {"ωB97M-V": -112.4, "PW6B95-D3(BJ)": -114.3, "PBE0-D3(BJ)": -113.4, "r²SCAN-D4": -108.7, "range": "5.6 kJ/mol, 5% of their mean size", "signs": "agree"}, "entropy_at_298_K_J_mol_K": -179.3, "parting": ["Mo–Cl 2.30 Å, order 1.09", "H–N 1.02 Å, order 0.91"], "forming": ["Mo–N 2.26 Å, order 0.51", "H–Cl 2.66 Å, order 0.00"], "charge_on_the_first_reactants_atoms_e": -0.17, "spin_on_them": 1.0}]}], "rates": {"°C": [100, 200, 300, 400], "log10_rate_constant_cm3_per_molecule_and_s": {"ωB97M-V": [-14.2, -14.6, -14.9, -15.1], "PW6B95-D3(BJ)": [-14.1, -14.5, -14.8, -15.0], "PBE0-D3(BJ)": [-13.2, -13.8, -14.2, -14.5], "r²SCAN-D4": [-13.3, -13.9, -14.3, -14.6], "range": [1.0, 0.8, 0.7, 0.6]}, "ωB97M-V_log10_chance_per_collision": [-4.6, -5.1, -5.4, -5.6], "ωB97M-V_limited_at_300_°C_by": "a saddle", "ωB97M-V_tunnelling_factor_at_the_highest_saddle": [1.0, 1.0, 1.0, 1.0]}, "doubts": ["Some of these results are doubtful; see the notes after them."], "notes_on_the_results": {"doubts": ["In the product the new group has bent back and binds the metal again (Mo–N 2.28 Å, order 0.51), which lowers its enthalpy and entropy. A surface may not allow that, unless it's by a neighbouring group of the site itself.", "The highest saddle is also held by another of the model's groups (Mo–N 2.34 Å, order 0.48). Unless that is a neighbouring group of the site itself, a surface may not offer it, so the saddle may lie too low.", "Its highest saddle lies below the free reactants in electronic energy, where transition-state theory overstates the rate. No barrier was sought on the way into the complex before it."]}, "run_times": ["search over shapes, conformers and spins, with the learned potential OrbMol-v2, 4 runs (2 to 17 atoms): 10 to 111 s each on 4 vCPUs (AMD EPYC, Intel Xeon).", "ωB97X-D3(BJ) relaxations and vibrations, and single points in four functionals, in PySCF, 2 runs (6 to 17 atoms): 1,621 to 6,256 s each on 16 vCPUs (AMD EPYC).", "ωB97X-D3(BJ) relaxations and vibrations, and single points in four functionals, in PySCF (13 atoms): 249 s on 8 vCPUs (AMD EPYC).", "ωB97X-D3(BJ) relaxations and vibrations, and single points in four functionals, in PySCF (2 atoms): 8 s on 4 vCPUs (AMD EPYC).", "search for a reaction's path, with the learned potential OrbMol-v2, 2 runs (19 atoms): 612 to 912 s each on 16 vCPUs (AMD EPYC).", "ωB97X-D3(BJ) saddle search and vibrations, and single points in four functionals, in PySCF (19 atoms): 14,964 s on 32 vCPUs (AMD EPYC).", "ωB97X-V saddle search and vibrations, and single points in four functionals, in PySCF (19 atoms): 5,534 s on 32 vCPUs (AMD EPYC).", "ωB97X-D3(BJ) relaxation of a complex, its vibrations, and single points in four functionals, in PySCF (19 atoms): 7,867 s on 32 vCPUs (AMD EPYC).", "ωB97X-V relaxations and vibrations, and single points in four functionals, in PySCF (17 atoms): 3,801 s on 32 vCPUs (Intel Xeon)."]}